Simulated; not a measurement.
{"formula": "La5Y11O24", "space_group": "P1", "property": "a calculation that gave no result", "of": {"calculation": "a switching path"}, "method": {"name": "a switching path, for the crystal as relaxed in r²SCAN", "program": "The DFT code for the ground state"}, "notes": ["The remaining notes are on the crystal's structure and ground state.", "The gap in r²SCAN is typically 20 to 30% too narrow, by our tests."], "structure": {"cell": {"a": 9.34, "b": 9.418, "c": 9.416, "alpha": 109.76, "beta": 109.26, "gamma": 109.17}, "sites": [["La", "1a", 0, 0, 0], ["La", "1a", 0.0267, 0.2216, 0.7461], ["La", "1a", 0.2238, 0.6963, 0.9716], ["La", "1a", 0.2813, 0.2559, 0.4734], ["La", "1a", 0.7163, 0.193, 0.9737], ["Y", "1a", 0.2466, 0.9683, 0.7136], ["Y", "1a", 0.2578, 0.4791, 0.2258], ["Y", "1a", 0.4637, 0.7229, 0.6826], ["Y", "1a", 0.498, 0.9391, 0.438], ["Y", "1a", 0.5018, 0.4409, 0.9419], ["Y", "1a", 0.5405, 0.2291, 0.2623], ["Y", "1a", 0.7435, 0.9661, 0.2191], ["Y", "1a", 0.7478, 0.4769, 0.7197], ["Y", "1a", 0.7767, 0.7494, 0.4628], ["Y", "1a", 0.9619, 0.718, 0.1874], ["Y", "1a", 0.9979, 0.5101, 0.5001], ["O", "1a", 0.0044, 0.9486, 0.7365], ["O", "1a", 0.0089, 0.9915, 0.2624], ["O", "1a", 0.0153, 0.731, 0.445], ["O", "1a", 0.2076, 0.4737, 0.4468], ["O", "1a", 0.2206, 0.716, 0.24], ["O", "1a", 0.2526, 0.2018, 0.6923], ["O", "1a", 0.2576, 0.7458, 0.7498], ["O", "1a", 0.293, 0.244, 0.217], ["O", "1a", 0.3012, 0.4862, 0.0012], ["O", "1a", 0.4726, 0.2109, 0.9951], ["O", "1a", 0.4789, 0.9753, 0.6788], ["O", "1a", 0.4868, 0.954, 0.1903], ["O", "1a", 0.5214, 0.7032, 0.4614], ["O", "1a", 0.5223, 0.5224, 0.7377], ["O", "1a", 0.5262, 0.2072, 0.4994], ["O", "1a", 0.7048, 0.6982, 0.1875], ["O", "1a", 0.7056, 0.9229, 0.9499], ["O", "1a", 0.7379, 0.5071, 0.4815], ["O", "1a", 0.7554, 0.4473, 0.956], ["O", "1a", 0.7687, 0.9986, 0.479], ["O", "1a", 0.7958, 0.242, 0.266], ["O", "1a", 0.9727, 0.4365, 0.6996], ["O", "1a", 0.9785, 0.7316, 0.9509], ["O", "1a", 0.9931, 0.2555, 0.9932]], "relaxed_in": "r²SCAN", "starting_structure": "a guess, made by putting other elements into another crystal's structure, and relaxing or resizing it with learned potentials"}, "ground_state": {"method": "r²SCAN", "program": "dft", "energy_above_hull_meV_per_atom": 24, "magnetic_order": "none"}, "notes_on_the_results": {"notes": ["The polarisation would be the change from a reference, a non-polar structure halfway to the reversed crystal, and each one that DFT was given couldn't be relaxed, or changed too far as it relaxed. The search found only far references, which take a large shear, or a shift of over 1.2 Å for some atom or 0.56 Å as a root mean square. A real crystal may well not switch by so long a route. Of three far references that were found, DFT was given only the one that a learned potential, PET-OMat, chose after relaxing each itself. No value here is the potential's."]}, "run_times": {"this_calculation": ["The learned potential PET-OMat, screening of polarisation-switching paths (40 atoms, 3 paths): 43 s on 4 vCPUs (AMD EPYC).", "r²SCAN relaxation, 2 runs (40 atoms, 3×3×3 k-mesh): 10 s (2 steps) and 59 s (24 steps) on 16 vCPUs (AMD EPYC).", "r²SCAN single point (40 atoms, 4×4×4 k-mesh): 19 s on 16 vCPUs (AMD EPYC).", "Together these used 26 vCPU-minutes."]}}